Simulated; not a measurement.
{"property": "nucleation of a metal on a surface: a small cluster, flat against heaped", "metal": "In", "atoms": 5, "substrate": "β-Si₃N₄(10-10) with 4.5 NH₂ and 4.5 NH per nm²", "series": ["In clusters on β-Si₃N₄(10-10) with 4.5 NH₂ and 4.5 NH per nm², by the number of atoms", "Clusters of 5 atoms on β-Si₃N₄(10-10) with 4.5 NH₂ and 4.5 NH per nm², by the metal", "Clusters of 5 In atoms, by the substrate"], "slab": "The slab was cut from the bulk crystal, with six planes of Si. Its lowest layers are held at the bulk's places, and their cut bonds are capped with H. Its top was annealed with the learned potential PET-MAD-S 1.6, and r²SCAN+rVV10 then chose among several forms. Its cell has 120 atoms.", "method": "Plane-wave PAW DFT, with a dipole correction, a 2×2 k-mesh and 0.03 eV of Gaussian smearing, from which the energies are extrapolated to none. r²SCAN+rVV10 (cutoff 510 eV) chose the structures. PBEsol (510 eV) and rev-vdW-DF2 (510 eV) relaxed those again wherever they give a value, with no wider search. All are on r²SCAN+rVV10's lattice. In the DFT code each final energy had a search for lower electronic states with collinear spins, which doesn't try every magnetic order. There is no spin–orbit, zero-point or thermal term, and no vibrations were calculated. The free atom is in each method's lowest state, which needn't be the real atom's.", "search": "The learned potentials PET-MAD-S v1.6.0 and PET-OMat-S v1.0.0 (with D3) and a third one relaxed 470 random, grown and altered starts, and any that split or came within 4.3 Å of its periodic image was dropped. r²SCAN+rVV10 at 450 eV on a 1×1 k-mesh shifted off Γ began to relax 21 of their low structures, and went on with 8, of which 2 had the full settings. A potential also chose some of the relaxations' steps, but every structure here ends on DFT's own forces (at most 0.06 eV/Å, or 0.08 in the other relaxed methods).", "definitions": "A cluster is heaped if an atom sits on top of others, or stands over 1.2 Å above one and clearly further from the slab, so an upright one counts. Any other is called flat, and can be tilted, puckered or even three-dimensional. Either may be a saddle. One under which a bond of the slab has parted counts apart, as reacted. Reactions, alloying and defects weren't searched for. But for their difference, the energies are of the lower of flat and heaped, and a positive binding is a gain.", "known_errors": "This method missed our own marks against measurements. In r²SCAN+rVV10, dimers' binding on metals had a median error of 47% (0.09 eV; always guessing the measured median gives 34%), too strong in 6 of 14, with the right sign in 10 of 11 changes over 0.1 eV. Lone atoms' binding, nearly all on metals, had a median error of 26% (0.53 eV; always guessing the measured median gives 15%), too strong in 21 of 26, with the right sign in 48 of 62 changes over 0.1 eV. Whether the flat cluster of six is the lower gave the observed wetting in 50 of 59 pairs, and wrongly said 'wets' in 9 and 'does not wet' in 0, while guessing that metals alone are wetted gets 50. No nitride, silica or passivated face was among these. A search of twice the effort from another seed, on 25 random pairs of this sort, ended over 0.1 eV lower for 8 of 129 structures and as much higher for 1 (by at most 1.2 eV, or 11% of that one's binding against free atoms). It found 6 forms that the first hadn't, and missed 3. With a denser mesh (and a metal one layer thicker) or a wider sheet, the binding per atom of 12 clusters of four against free atoms moved by at most 0.09 eV (2%). Heaped less flat moved by at most 0.11 eV (10% of its mean size), but for one case whose new search missed the lowest heap, by 2.0 eV.", "doubts": ["Some of these results are doubtful; see the notes after them."], "note": "Its flat form's atoms differ in height by 2.5 Å, so that form isn't a level layer.", "energies_eV": {"heaped less flat, for the whole cluster (positive if flat is lower)": {"r²SCAN+rVV10": -0.43, "PBEsol": -0.38, "rev-vdW-DF2": -0.29}, "binding per atom, against lone adatoms": {"r²SCAN+rVV10": 0.89, "PBEsol": 1.01, "rev-vdW-DF2": 0.83}, "binding of the last atom, against a lone adatom": {"r²SCAN+rVV10": 0.82, "PBEsol": 0.93, "rev-vdW-DF2": 0.76}, "binding per atom, against free atoms": {"r²SCAN+rVV10": 1.77, "PBEsol": 1.77, "rev-vdW-DF2": 1.62}, "binding against two clusters, of 3 and 2 atoms": {"r²SCAN+rVV10": 1.61, "PBEsol": 1.88, "rev-vdW-DF2": 1.56}}, "agreement_on_the_sign": {"heaped less flat, for the whole cluster (positive if flat is lower)": "all 3 methods agree", "binding per atom, against lone adatoms": "all 3 methods agree"}, "structures_in_r²SCAN+rVV10": {"surface_cell_ang": [[11.56, 0.0], [-1.57, 11.45]], "flat": {"shape": "three-dimensional", "raised_atoms": 0, "distances_between_neighbours_ang": [2.84, 2.87, 2.88, 2.96, 2.98, 3.51], "each_atom's_nearest_in_the_slab_ang": ["H 2.70", "H 2.98, H 3.06", "N 2.66, H 2.67, H 2.84, H 2.95", "N 2.70, H 2.79, H 2.95", "N 2.55, H 2.71, H 2.81"], "heights_over_the_clean_slab's_highest_atom_but_H_ang": [2.86, 1.55, 0.38, 1.09, 1.78], "largest_move_of_a_slab_atom_but_H_ang": 0.19, "bader_charge_e": 0.12, "atoms'_Hirshfeld_moments_muB": [0.2, 0.4, 0.0, 0.2, 0.0], "moment_of_the_cell_muB": 1.0, "highest_filled_and_lowest_empty_level_on_the_mesh_from_the_vacuum_eV": [-4.09, -3.4], "binding_within_the_cluster_lifted_off_and_frozen_eV": 6.89, "binding_of_that_frozen_cluster_to_the_slab_eV": 1.55, "distance_to_its_periodic_image_ang": 6.9, "atoms_from_its_middle_ang": ["In 1.01 0.71 1.33", "In -0.25 -1.48 0.02", "In -2.29 0.18 -1.15", "In 2.67 -1.82 -0.44", "In -1.15 2.42 0.24"], "nearest_slab_atoms_ang": ["N -0.24 4.06 -1.48", "N -1.67 0.15 -3.74", "H -0.97 -0.52 -3.37", "N 4.12 0.21 -1.48", "H 1.09 1.57 -1.23", "H -1.01 4.70 -1.21", "H 5.34 -2.19 -1.17", "H -3.85 1.89 -2.81", "H 3.50 0.93 -1.11", "H -4.74 -1.44 -0.88", "H 0.61 4.41 -1.04", "H -2.40 -3.28 -0.97", "H 0.64 -2.02 -2.86", "H 5.01 0.20 -1.00", "H 2.82 -3.92 -2.86", "H 2.19 2.77 -0.94", "N 1.93 2.02 -1.57"]}, "heaped": {"shape": "three-dimensional", "raised_atoms": 1, "distances_between_neighbours_ang": [2.8, 2.85, 2.88, 2.96, 2.96, 3.11, 3.32], "each_atom's_nearest_in_the_slab_ang": ["N 2.42", "H 2.84, H 3.03, H 3.09, H 3.23", "N 2.34", "H 3.20", "H 2.96"], "heights_over_the_clean_slab's_highest_atom_but_H_ang": [1.15, 1.23, 1.13, 1.82, 3.22], "largest_move_of_a_slab_atom_but_H_ang": 0.3, "bader_charge_e": 0.03, "atoms'_Hirshfeld_moments_muB": [0.1, 0.3, 0.1, 0.2, 0.3], "moment_of_the_cell_muB": 1.0, "highest_filled_and_lowest_empty_level_on_the_mesh_from_the_vacuum_eV": [-4.09, -3.38], "binding_within_the_cluster_lifted_off_and_frozen_eV": 6.93, "binding_of_that_frozen_cluster_to_the_slab_eV": 1.94, "distance_to_its_periodic_image_ang": 6.9, "atoms_from_its_middle_ang": ["In 0.44 1.18 -0.56", "In -2.40 1.42 -0.48", "In -1.69 -1.36 -0.58", "In 1.01 -1.64 0.11", "In 2.64 0.40 1.51"], "nearest_slab_atoms_ang": ["N -3.05 -2.93 -1.66", "N 1.90 2.77 -1.67", "H -4.00 -2.70 -1.34", "H 2.79 2.49 -1.27", "H 1.54 3.64 -1.28", "H -2.72 -3.84 -1.34", "H -1.57 0.50 -3.03", "H 3.41 0.09 -1.33", "H -0.82 3.89 -1.26", "H -3.85 2.46 -3.01", "H 0.33 -1.18 -2.99", "H -0.57 -4.32 -1.10", "H -4.81 -0.64 -1.10"]}}, "lone_adatom": {"binding_against_the_free_atom_eV": {"r²SCAN+rVV10": 0.88, "PBEsol": 0.76, "rev-vdW-DF2": 0.78}, "in_r²SCAN+rVV10": {"each_atom's_nearest_in_the_slab_ang": ["N 2.60, H 2.81, H 2.81, H 2.87"], "heights_over_the_clean_slab's_highest_atom_but_H_ang": [0.57], "largest_move_of_a_slab_atom_but_H_ang": 0.11, "bader_charge_e": 0.07, "atoms'_Hirshfeld_moments_muB": [0.6], "moment_of_the_cell_muB": 1.0, "highest_filled_and_lowest_empty_level_on_the_mesh_from_the_vacuum_eV": [-2.59, -1.37]}}, "free_atom's_unpaired_electrons": {"r²SCAN+rVV10": 1.0, "PBEsol": 1.0, "rev-vdW-DF2": 1.0, "HSE06+D3(BJ)": 1.0}, "clean_slab_in_r²SCAN+rVV10": {"band_edges_from_the_vacuum_on_a_2x2_mesh_through_Gamma_eV": [-4.8, -0.71]}, "other_runs": "Those of the lone adatom, the clean slab and the other references are in this pair's record of two atoms, and each smaller cluster's in its own.", "notes_on_the_results": {"doubts": ["Under the heaped cluster of 4, a slab atom over 4.5 Å away moved by 1.4 Å, so its energy may include a change of the surface itself."]}, "run_times": ["relaxations with a learned potential, and not DFT, 5 runs (125 atoms): 1 to 37 s each on one shared H100.", "search for a cluster's structures on the learned potential PET-MAD-S v1.6.0 (125 atoms): 1,177 s on 8 vCPUs (AMD EPYC).", "search for a cluster's structures on the learned potential PET-OMat-S v1.0.0 (125 atoms): 1,014 s on 8 vCPUs (AMD EPYC).", "r²SCAN+rVV10 points of a first look at a cluster, in the DFT code, 4 runs (125 atoms): 11 to 13 s each on one H100.", "r²SCAN+rVV10 points of a first look at a cluster (first steps chosen on PET-MAD-S v1.6.0, corrected to them), in the DFT code, 8 runs (125 atoms): 23 to 32 s each on one H100.", "r²SCAN+rVV10 points of a first look at a cluster (first steps chosen on PET-OMat-S v1.0.0, corrected to them), in the DFT code, 9 runs (125 atoms): 19 to 27 s each on one H100.", "r²SCAN+rVV10 points that relax a cluster (first steps chosen on PET-MAD-S v1.6.0, corrected to them), in the DFT code, 2 runs (125 atoms): 30 to 40 s each on one H100.", "r²SCAN+rVV10 points that relax a cluster (first steps chosen on PET-OMat-S v1.0.0, corrected to them), in the DFT code, 3 runs (125 atoms): 26 to 33 s each on one H100.", "r²SCAN+rVV10 points that relax a cluster, in the DFT code, 3 runs (125 atoms): 13 to 15 s each on one H100.", "r²SCAN+rVV10 points that relax a cluster, with the search for lower states (first steps chosen on PET-MAD-S v1.6.0, corrected to them), in the DFT code (125 atoms): 38 s on one H100.", "r²SCAN+rVV10 points that relax a cluster, with the search for lower states (first steps chosen on PET-OMat-S v1.0.0, corrected to them), in the DFT code (125 atoms): 35 s on one H100.", "PBEsol points that relax a cluster, with the search for lower states (first steps chosen on PET-MAD-S v1.6.0, corrected to them), in the DFT code (125 atoms): 39 s on one H100.", "rev-vdW-DF2 points that relax a cluster, with the search for lower states (first steps chosen on PET-MAD-S v1.6.0, corrected to them), in the DFT code (125 atoms): 40 s on one H100.", "r²SCAN+rVV10 single points of a cluster lifted off its slab, with the search for lower states, in the DFT code, 2 runs (5 atoms): 11 to 12 s each on one H100.", "PBEsol points that relax a cluster, with the search for lower states (first steps chosen on PET-OMat-S v1.0.0, corrected to them), in the DFT code (125 atoms): 31 s on one H100.", "rev-vdW-DF2 points that relax a cluster, with the search for lower states (first steps chosen on PET-OMat-S v1.0.0, corrected to them), in the DFT code (125 atoms): 36 s on one H100."]}